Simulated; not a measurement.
{"material": "F-43m AlAs(110) on I4/mmm Bi₂O₂Se(103)", "family": "junctions of semiconductors and insulators", "design": {"substrate": "Bi2O2Se", "film": "AlAs", "fit": 1}, "method": "One abrupt interface between two stoichiometric slabs in vacuum, at 0 K, with the film strained to the substrate. Indices are on the axes of each space group's standard setting. Each crystal was relaxed beforehand in r²SCAN+rVV10 in VASP. The learned potential PET-MAD ranked its faces and endings, and with D3 chose the arrangement, and but for magnetic metals and some other magnets set the film's thinning and inner displacements and each slab's far face, which DFT holds as they are. r²SCAN+rVV10 in our DFT code (PAW, 480 eV, dipole correction) relaxed up to 6 Å on each side of the interface, and the same atoms of each slab alone, for up to three pairs of endings. The values are those of the pair with the highest work of separation less the cost of its two cuts, which is the potential's. Band edges are those of the unstrained bulk crystals in HSE06, plus any spin–orbit shift, lined up by the atoms' potentials in each slab's middle, and followed to the interface along any field there. The spin–orbit shifts of Bi₂O₂Se are HSE06's own, on that build. They're how far the whole zone's edges move, against the mean potential, when the coupling is turned on. The spin–orbit shifts of AlAs are from r²SCAN in VASP.", "check_against_measurements": {"summary": "The valence offsets were compared with published measurements on 103 pairs, whatever face was measured, and the conduction offsets on 40, many of them derived from measured gaps. They were 0.91 and 0.93 eV off (root mean square). Half of the valence offsets were within 0.38 eV, but 19 missed by over 1 eV, and the worst by 3.9 eV. Sorted afterwards, those with a face that is said to be made neutral by a partly filled plane, or with a warning of a field, did no better than predicting no change, and those with a gap of over 6 eV were about 1.2 eV off. The work and the dipole are unchecked. About a fifth of the library was added after this comparison: most of its magnets, ordered alloys and semimetals, every crystal of over 24 atoms, and those with Pr, Nd or a noble gas.", "properties": {"valence offset": {"bar": "missed, with a mean error in a change of 0.92 eV, against a bar of 0.35 and 1.76 for predicting no change", "least_change_taken_as_resolved": "0.95 eV"}, "conduction offset": {"bar": "missed, with a mean error in a change of 0.70 eV, against a bar of 0.35 and 1.42 for predicting no change", "least_change_taken_as_resolved": "0.95 eV"}}}, "known_limit": "Our DFT code often warns that a k-mesh, which is shifted off Γ, lacks the crystal's symmetry. For 107 bulk crystals with that warning, the HSE06 gaps were within 0.1 eV of VASP's. Its effect on the slabs is untested.", "warnings": ["Nothing tests how far the two crystals would react in time, or whether this interface could be grown. Other faces, endings or oxygen contents can give very different values."], "caution": "Some of these results are doubtful; see the notes after them.", "substrate": {"formula": "Bi2O2Se", "space_group": "I4/mmm", "lattice_lengths_A": [3.884, 3.884, 12.224], "face": "(103)", "cells_in_the_ending": 1, "outer_planes_before_relaxing": "O, BiSe at 0.6 Å, Bi at 0.9 Å, O at 1.4 Å", "on_the_relaxed_bare_face": "each element's outermost atom lies at a depth of 0.0 Å for O, 0.6 Å for Bi and 0.8 Å for Se", "hse06_gap_eV": 0.86, "r2scan_rvv10_gap_without_spin_orbit_coupling_eV": 0.85, "spin_orbit_coupling_included": true, "bare_ionisation_energy_eV": 5.48, "bare_electron_affinity_eV": 4.62}, "film": {"formula": "AlAs", "space_group": "F-43m", "lattice_lengths_A": [5.667, 5.667, 5.667], "face": "(110)", "cells_in_the_ending": 1, "outer_planes_before_relaxing": "AlAs, AlAs at 2.0 Å", "on_the_relaxed_bare_face": "each element's outermost atom lies at a depth of 0.0 Å for As and 0.7 Å for Al", "note": "The lattice lengths are the unstrained crystal's, and the bare levels the strained film's.", "hse06_gap_eV": 1.98, "r2scan_rvv10_gap_without_spin_orbit_coupling_eV": 1.76, "spin_orbit_coupling_included": true, "bare_ionisation_energy_eV": 5.67, "bare_electron_affinity_eV": 3.69}, "fit": "3 cells of AlAs(110) on 2 of Bi₂O₂Se(103), with [1-10] along [010], in 65.6 Å² and 134 atoms; the film is strained by −0.7% and −3.1% in the plane and +1.0% along its normal", "values": {"valence_offset_eV": 0.63, "conduction_offset_eV": 1.75, "work_of_separation_J_per_m2": 1.22, "shortest_distance_across_A": 1.73, "interface_dipole_eV": 0.82, "alignment": "staggered (type II), with the lower conduction edge in Bi₂O₂Se and the higher valence edge in AlAs"}, "standard_errors": {}, "definitions": {"valence_offset_eV": "The film's valence edge less the substrate's.", "conduction_offset_eV": "The film's conduction edge less the substrate's.", "work_of_separation_J_per_m2": "The energy to part the interface into two relaxed slabs, with the film still strained.", "shortest_distance_across_A": "The shortest distance between an atom of the substrate and one of the film.", "interface_dipole_eV": "How far joining raises the film's levels against the substrate's, from where a common vacuum level puts them."}, "search": ["the learned potential PET-MAD, with D3's dispersion, relaxed 32 placings, and has a work of separation of 1.23 J/m² for this one", "Bi₂O₂Se ends, before relaxing and in one cell of its face, in O, BiSe at 0.6 Å, Bi at 0.9 Å, O at 1.4 Å", "AlAs ends, before relaxing and in one cell of its face, in AlAs, AlAs at 2.0 Å"], "other_endings": [], "bonding": "shortest distance across 1.73 Å (Al–O, the film's atom first); contacts within 1.17 times their covalent radii and 0.7 Å of both atoms' shortest: Al–O 3.0 per nm² at 1.73–1.83 Å, Al–Se 1.5 per nm² at 2.49 Å, As–Bi 3.0 per nm² at 2.93–2.96 Å", "structure": {"cell_A": [[3.884, 0.0, 0.0], [0.0, 16.889, 0.0], [0.0, 0.0, 53.76]], "symbols": "O Bi Se Bi O O Bi Se Bi O O Bi Se Bi O O Bi Se Bi O O Bi Se Bi O O Bi Se Bi O O Bi Se Bi O O Bi Se Bi O O Bi Se Bi O O Bi Se Bi O O Bi Se Bi O O Bi Se Bi O O Bi Se Bi O O Bi Se Bi O O Bi Se Bi O O Bi Se Bi O Al As Al As Al As Al As Al As Al As Al As Al As Al As Al As Al As Al As Al As Al As Al As Al As Al As Al As Al As Al As Al As Al As Al As Al As Al As Al As Al As", "substrate_atoms": 80, "positions_from_the_learned_potential_A": [[1.91, 6.69, 7.14], [1.92, 4.45, 7.67], [3.87, 1.99, 7.93], [3.8, 7.52, 7.97], [3.86, 5.38, 8.48], [1.93, 4.14, 9.86], [1.94, 1.85, 10.27], [1.97, 7.63, 10.5], [3.87, 4.98, 10.81], [3.88, 2.8, 11.28], [1.94, 1.41, 12.65], [3.88, 7.6, 13.18], [1.94, 4.96, 13.35], [3.88, 2.32, 13.52], [3.88, 0.07, 14.05], [3.88, 7.17, 15.46], [3.88, 4.92, 15.99], [1.94, 2.28, 16.16], [1.94, 8.08, 16.33], [1.94, 5.83, 16.86], [3.88, 4.49, 18.27], [3.88, 2.24, 18.81], [3.88, 8.04, 18.97], [1.94, 5.4, 19.14], [1.94, 3.15, 19.68], [3.88, 1.81, 21.08], [1.94, 8.0, 21.62], [3.88, 5.36, 21.78], [1.94, 2.72, 21.95], [1.94, 0.47, 22.49], [1.95, 7.63, 23.93], [1.99, 5.35, 24.61], [3.83, 2.9, 24.82], [1.95, 16.83, 24.69], [0.01, 6.34, 25.51], [1.98, 4.89, 26.9], [2.23, 2.49, 27.34], [0.05, 0.23, 27.02], [0.04, 5.71, 27.77], [3.86, 3.59, 28.6], [3.86, 15.13, 7.14], [3.86, 12.89, 7.67], [1.93, 10.44, 7.93], [1.86, 15.97, 7.97], [1.92, 13.82, 8.48], [3.88, 12.58, 9.86], [3.88, 10.29, 10.27], [0.03, 16.08, 10.5], [1.93, 13.43, 10.81], [1.93, 11.24, 11.28], [3.88, 9.85, 12.65], [1.94, 16.04, 13.18], [3.88, 13.4, 13.35], [1.94, 10.76, 13.52], [1.94, 8.51, 14.05], [1.94, 15.61, 15.46], [1.94, 13.36, 15.99], [3.88, 10.72, 16.16], [3.88, 16.53, 16.33], [3.88, 14.27, 16.86], [1.94, 12.93, 18.27], [1.94, 10.68, 18.81], [1.94, 16.49, 18.97], [3.88, 13.85, 19.14], [3.88, 11.59, 19.68], [1.94, 10.25, 21.08], [3.88, 16.44, 21.62], [1.94, 13.81, 21.78], [3.88, 11.17, 21.95], [3.88, 8.91, 22.49], [3.88, 15.94, 23.85], [3.87, 13.68, 24.66], [1.93, 11.02, 24.58], [0.01, 8.58, 24.71], [1.94, 14.69, 25.36], [3.74, 13.16, 26.87], [1.82, 11.55, 27.53], [3.8, 9.5, 28.01], [2.56, 14.9, 27.88], [0.35, 14.94, 29.17], [0.11, 13.61, 45.91], [2.05, 1.17, 46.62], [2.06, 16.89, 44.47], [0.11, 15.44, 44.33], [0.11, 14.04, 42.32], [2.05, 1.33, 42.37], [2.05, 16.88, 40.32], [0.11, 15.43, 40.32], [0.11, 14.06, 38.3], [2.05, 1.36, 38.3], [2.05, 16.88, 36.28], [0.11, 15.43, 36.28], [0.11, 14.04, 34.3], [2.05, 1.38, 34.24], [2.04, 0.02, 32.18], [0.11, 15.47, 32.37], [0.27, 13.91, 30.55], [2.0, 1.35, 30.14], [0.11, 2.35, 45.91], [2.05, 6.8, 46.62], [2.06, 5.63, 44.47], [0.11, 4.18, 44.33], [0.11, 2.78, 42.32], [2.05, 6.96, 42.37], [2.05, 5.62, 40.32], [0.11, 4.18, 40.32], [0.11, 2.8, 38.3], [2.05, 6.99, 38.3], [2.05, 5.62, 36.28], [0.11, 4.18, 36.28], [0.11, 2.82, 34.23], [2.06, 6.97, 34.26], [2.02, 5.65, 32.19], [0.08, 4.22, 32.21], [0.06, 2.78, 30.24], [2.0, 6.91, 30.08], [0.11, 7.98, 45.91], [2.05, 12.43, 46.62], [2.06, 11.26, 44.47], [0.11, 9.81, 44.33], [0.11, 8.41, 42.32], [2.05, 12.59, 42.37], [2.05, 11.25, 40.32], [0.11, 9.81, 40.32], [0.11, 8.43, 38.3], [2.05, 12.62, 38.3], [2.05, 11.25, 36.28], [0.11, 9.81, 36.28], [0.12, 8.4, 34.28], [2.05, 12.59, 34.26], [2.08, 11.15, 32.28], [0.13, 9.73, 32.25], [0.05, 8.37, 30.22], [2.18, 12.49, 30.29]], "relaxed_positions_A": [[1.91, 6.69, 7.14], [1.92, 4.45, 7.67], [3.87, 1.99, 7.93], [3.8, 7.52, 7.97], [3.86, 5.38, 8.48], [1.93, 4.14, 9.86], [1.94, 1.85, 10.27], [1.97, 7.63, 10.5], [3.87, 4.98, 10.81], [3.88, 2.8, 11.28], [1.94, 1.41, 12.65], [3.88, 7.6, 13.18], [1.94, 4.96, 13.35], [3.88, 2.32, 13.52], [3.88, 0.07, 14.05], [3.88, 7.17, 15.46], [3.88, 4.92, 15.99], [1.94, 2.28, 16.16], [1.94, 8.08, 16.33], [1.94, 5.83, 16.86], [3.88, 4.49, 18.27], [3.88, 2.24, 18.81], [3.88, 8.04, 18.97], [1.94, 5.4, 19.14], [1.94, 3.15, 19.68], [3.88, 1.81, 21.08], [1.94, 8.0, 21.62], [3.88, 5.36, 21.78], [1.94, 2.72, 21.95], [1.94, 0.47, 22.49], [1.95, 7.63, 23.93], [1.99, 5.32, 24.64], [3.84, 2.91, 24.8], [1.94, 16.85, 24.69], [0.0, 6.33, 25.52], [1.98, 4.88, 26.92], [2.19, 2.47, 27.43], [0.04, 0.24, 27.04], [0.03, 5.7, 27.78], [3.86, 3.58, 28.62], [3.86, 15.13, 7.14], [3.86, 12.89, 7.67], [1.93, 10.44, 7.93], [1.86, 15.97, 7.97], [1.92, 13.82, 8.48], [3.88, 12.58, 9.86], [3.88, 10.29, 10.27], [0.03, 16.08, 10.5], [1.93, 13.43, 10.81], [1.93, 11.24, 11.28], [3.88, 9.85, 12.65], [1.94, 16.04, 13.18], [3.88, 13.4, 13.35], [1.94, 10.76, 13.52], [1.94, 8.51, 14.05], [1.94, 15.61, 15.46], [1.94, 13.36, 15.99], [3.88, 10.72, 16.16], [3.88, 16.53, 16.33], [3.88, 14.27, 16.86], [1.94, 12.93, 18.27], [1.94, 10.68, 18.81], [1.94, 16.49, 18.97], [3.88, 13.85, 19.14], [3.88, 11.59, 19.68], [1.94, 10.25, 21.08], [3.88, 16.44, 21.62], [1.94, 13.81, 21.78], [3.88, 11.17, 21.95], [3.88, 8.91, 22.49], [3.87, 15.95, 23.86], [3.84, 13.7, 24.7], [1.94, 11.03, 24.57], [0.01, 8.56, 24.7], [1.93, 14.71, 25.4], [3.68, 13.14, 26.91], [1.98, 11.52, 27.53], [3.85, 9.45, 28.0], [2.52, 14.93, 27.92], [0.34, 14.96, 29.18], [0.11, 13.62, 45.95], [2.05, 1.18, 46.67], [2.06, 16.9, 44.51], [0.11, 15.45, 44.38], [0.11, 14.05, 42.37], [2.05, 1.34, 42.42], [2.05, 16.88, 40.37], [0.11, 15.44, 40.37], [0.11, 14.07, 38.35], [2.05, 1.37, 38.35], [2.05, 16.88, 36.33], [0.11, 15.44, 36.33], [0.11, 14.05, 34.35], [2.05, 1.38, 34.28], [2.05, 0.01, 32.23], [0.12, 15.46, 32.39], [0.27, 13.91, 30.55], [2.0, 1.37, 30.17], [0.11, 2.36, 45.95], [2.05, 6.81, 46.67], [2.06, 5.64, 44.51], [0.11, 4.19, 44.38], [0.11, 2.79, 42.37], [2.05, 6.97, 42.42], [2.05, 5.62, 40.37], [0.11, 4.18, 40.37], [0.11, 2.81, 38.35], [2.05, 7.0, 38.35], [2.05, 5.62, 36.33], [0.11, 4.18, 36.33], [0.1, 2.84, 34.27], [2.05, 6.98, 34.3], [2.02, 5.68, 32.23], [0.08, 4.25, 32.25], [0.05, 2.81, 30.28], [1.98, 6.91, 30.09], [0.11, 7.99, 45.95], [2.05, 12.44, 46.67], [2.06, 11.27, 44.51], [0.11, 9.82, 44.38], [0.11, 8.42, 42.37], [2.05, 12.59, 42.42], [2.05, 11.25, 40.37], [0.11, 9.81, 40.37], [0.11, 8.44, 38.35], [2.05, 12.63, 38.35], [2.05, 11.25, 36.33], [0.11, 9.81, 36.33], [0.11, 8.41, 34.32], [2.05, 12.6, 34.29], [2.08, 11.16, 32.3], [0.13, 9.73, 32.27], [0.04, 8.38, 30.24], [2.2, 12.48, 30.29]], "largest_force_eV_per_A": 0.072}, "notes_on_the_results": {"warnings": ["The joined cell has rearranged, moving an atom of O in Bi₂O₂Se by 3.9 Å, and another search could end elsewhere.", "The comparison with measurements had no search of the whole zone, and took every spin–orbit shift from r²SCAN, so it doesn't test how the edges of Bi₂O₂Se are found here."]}, "run_times": ["structure search with the learned potential PET-MAD and D3 (134 atoms): 277 s on 16 vCPUs (AMD EPYC).", "r²SCAN+rVV10 potentials and edges of a bulk crystal in our DFT code, 2 runs (2 to 5 atoms): 4 to 5 s each on 16 vCPUs (AMD EPYC).", "HSE06 band edges of a bulk crystal in our DFT code, 2 runs (2 to 5 atoms): 6 s each on 16 vCPUs (AMD EPYC).", "r²SCAN+rVV10 relaxation of a slab in our DFT code, 3 runs (54 to 134 atoms): 51 to 360 s each on 16 vCPUs (AMD EPYC).", "r²SCAN+rVV10 single point of a slab in our DFT code, 3 runs (54 to 134 atoms): 26 to 258 s each on 16 vCPUs (AMD EPYC).", "HSE06 band edges of Bi₂O₂Se, at listed points and over the zone, in our DFT code (5 atoms): 14 s on 16 vCPUs (AMD EPYC).", "HSE06 band edges of Bi₂O₂Se over the zone, without and with spin–orbit coupling, each started from r²SCAN, in our DFT code (5 atoms): 34 s on 16 vCPUs (Intel Xeon).", "HSE06 band edges of AlAs, at listed points and over the zone, in our DFT code (2 atoms): 8 s on 16 vCPUs (AMD EPYC)."]}